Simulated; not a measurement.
{"formula": "Mg8Al3", "space_group": "P-1", "property": "plasma frequency and Fermi velocity", "method": {"name": "r²SCAN", "program": "The DFT code and BoltzTraP2 26.3.1", "known_error": "In our tests on 28 metals, its plasma frequencies missed the measured ones by 13% in the median and were mostly too high, most of all in the magnets Fe and FeSn, at 1.7 and 2.6 times the measured."}, "notes": ["BoltzTraP2 interpolated the bands from 15191 irreducible k-points. The sums over the Fermi surface are at 300 K, without spin–orbit coupling. The plasma frequency is Drude's, unscreened. All electrons are taken to have one mean free path λ, which isn't calculated. Correlations that make electrons heavier are left out."], "structure": {"cell": {"a": 8.127, "b": 8.262, "c": 8.378, "alpha": 69.75, "beta": 77.81, "gamma": 61.76}, "sites": [["Mg", "2i", 0.0099, 0.0944, 0.6413], ["Mg", "2i", 0.0348, 0.6232, 0.1034], ["Mg", "2i", 0.1281, 0.6458, 0.6964], ["Mg", "2i", 0.3113, 0.22, 0.3361], ["Mg", "2i", 0.3127, 0.9839, 0.1162], ["Mg", "2i", 0.3227, 0.1732, 0.7103], ["Mg", "2i", 0.3484, 0.7224, 0.8886], ["Mg", "2i", 0.3869, 0.5586, 0.3354], ["Al", "1a", 0, 0, 0], ["Al", "1g", 0, 0.5, 0.5], ["Al", "2i", 0.3398, 0.34, 0.961], ["Al", "2i", 0.3471, 0.8396, 0.5025]], "relaxed_in": "r²SCAN", "starting_structure": "a guess, made by putting other elements into another crystal's structure, and relaxing or resizing it with learned potentials"}, "values": {"plasma_frequency_eV": 4.96, "rms_fermi_velocity_1e5_m_per_s": 7.55, "resistivity_times_mean_free_path_1e-16_ohm_m2": 16.2, "lowest_plasma_frequency_eV": 4.71, "highest_plasma_frequency_eV": 5.24, "resistivity_times_mean_free_path_along_best_axis_1e-16_ohm_m2": 14.8, "resistivity_times_mean_free_path_along_worst_axis_1e-16_ohm_m2": 17.4}, "ground_state": {"method": "r²SCAN", "program": "dft", "energy_above_hull_meV_per_atom": 35, "magnetic_order": "none"}, "notes_on_the_results": {"notes": ["The plasma frequency is 5.24 eV at 14° from [1−1−1], 4.90 at 16° from [101] and 4.71 at 11° from [01−1], with a root mean square of 4.96. On their own k-mesh, these sums have 0.35 states per eV and atom at the Fermi level.", "The resistivity times λ is 14.8 × 10⁻¹⁶ Ω m² at 16° from [1−1−1], 16.4 at 21° from a and 17.4 at 9° from [01−1], with a harmonic mean of 16.2."]}, "run_times": {"this_property": ["r²SCAN single point with band energies, 24 runs (22 atoms, 120 k-points): from 14 s (bands at 92 k-points) to 1.8 min (bands at 1,321 k-points) on 16 vCPUs (AMD EPYC), summing to 25 min.", "BoltzTraP2, band interpolation and Boltzmann transport, 4 runs (22 atoms, 10 bands): from 5 s (92 irreducible k-points) to 20 s (1,906 irreducible k-points) on 4 vCPUs (Intel Xeon), summing to 41 s.", "BoltzTraP2, band interpolation and Boltzmann transport, 2 runs (22 atoms, 10 bands): 56 s (5,284 irreducible k-points) and 11 min (15,191 irreducible k-points) on 32 vCPUs.", "Together these used 13 vCPU-hours."]}}